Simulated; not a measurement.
{"material": "Imm2 Cu₂SnTe₃(010) on I-42d MgGeAs₂(100)", "family": "metals on semiconductors and insulators", "design": {"substrate": "MgGeAs2", "film": "Cu2SnTe3", "fit": 1}, "method": "One abrupt interface between two stoichiometric slabs in vacuum, at 0 K, with the film strained to the substrate. Indices are on the axes of each space group's standard setting. Each crystal was relaxed beforehand in r²SCAN+rVV10 in VASP. The learned potential PET-MAD ranked its faces and endings, and with D3 chose the arrangement, and but for magnetic metals and some other magnets set the film's thinning and inner displacements and each slab's far face, which DFT holds as they are. r²SCAN+rVV10 in our DFT code (PAW, 480 eV, dipole correction) relaxed up to 6 Å on each side of the interface, and the same atoms of each slab alone, for up to three pairs of endings. The values are those of the pair with the highest work of separation less the cost of its two cuts, which is the potential's less what the bare slabs gain in DFT. Band edges are those of the unstrained bulk crystals in HSE06, plus any spin–orbit shift from r²SCAN in VASP, lined up by the atoms' potentials in each slab's middle, and followed to the interface along any field there.", "check_against_measurements": {"summary": "The barriers were compared with published measurements on 249 pairs, whatever face was measured and with a pair's two barriers related by its measured gap, and were 0.45 eV off for electrons and 0.53 for holes (root mean square), with the largest misses on wide gaps. Their differences between two substrates under one metal beat predicting none, though for electrons only narrowly without the gaps of over 5 eV, but those between two metals on one substrate didn't: they were 0.44 eV off against 0.38, though 70% of those measured at 0.2 eV or more had the right sign. The works were compared with those of 62 pairs, mostly from liquid drops on ceramics or glass and then raised by 28% (the median by which the solid metals' calculated surface energies exceed their liquids' measured surface tensions), and were 0.76 J/m² too high on average, most of all on nitrides, SiC and diamond, and their differences were worse than predicting none (1.04 against 0.54 J/m²). The dipole is unchecked. Where two metals' barriers were calculated to differ by 0.65 eV or more, the measured difference was typically a third of that, so a ranking of metals is the calculation's, and may not hold in real contacts. The 25 electron barriers that were calculated at 0.6 eV or less, with 1.5 eV or more for holes, were 0.5 eV too low on average. About a fifth of the library was added after this comparison: most of its magnets, ordered alloys and semimetals, every crystal of over 24 atoms, and those with Pr, Nd or a noble gas. Eleven electron barriers with those metals, seven of them Cr's, were then 0.77 eV off, or 0.43 without Cr on BN, which was 2.2 eV too low. Three more were stopped unfinished.", "properties": {"electron barrier": {"bar": "missed, with an error in a change of substrate of 0.63 eV, against a bar of 0.40 and 1.31 for predicting no change", "least_change_taken_as_resolved": "0.65 eV"}, "hole barrier": {"bar": "missed, with an error in a change of substrate of 0.80 eV, against a bar of 0.40 and 1.71 for predicting no change", "least_change_taken_as_resolved": "0.8 eV"}}, "failed": {"a barrier's change between two metals on one substrate": "an error of 0.44 eV, against a bar of 0.40 and 0.38 for predicting no change", "work of separation": "an error in a change of 1.04 J/m², against a bar of 0.45 and 0.54 for predicting no change"}}, "warnings": ["Nothing tests how far the two crystals would react in time, or whether this interface could be grown. Other faces, endings or oxygen contents can give very different values."], "caution": "Some of these results are doubtful; see the notes after them.", "substrate": {"formula": "MgGeAs2", "space_group": "I-42d", "lattice_lengths_A": [5.944, 5.944, 11.071], "face": "(100)", "cells_in_the_ending": 1, "outer_planes_before_relaxing": "As₂, Mg₂Ge₂ at 1.5 Å, As₄ at 3.0 Å (the cut goes through a plane of As₄, and leaves it partly filled, with As₂)", "on_the_relaxed_bare_face": "each element's outermost atom lies at a depth of 0.0 Å for As, 1.6 Å for Ge and 1.7 Å for Mg", "hse06_gap_eV": 1.51, "r2scan_rvv10_gap_without_spin_orbit_coupling_eV": 1.25, "spin_orbit_coupling_included": true, "bare_ionisation_energy_eV": 5.25, "bare_electron_affinity_eV": 3.74}, "film": {"formula": "Cu2SnTe3", "space_group": "Imm2", "lattice_lengths_A": [4.349, 12.919, 6.039], "face": "(010)", "cells_in_the_ending": 1, "outer_planes_before_relaxing": "CuTe, SnTe at 2.3 Å", "on_the_relaxed_bare_face": "each element's outermost atom lies at a depth of 0.0 Å for Te, 0.7 Å for Cu and 2.4 Å for Sn", "note": "The lattice lengths are the unstrained crystal's, and the bare levels the strained film's.", "bare_work_function_eV": 4.62}, "fit": "5 cells of Cu₂SnTe₃(010) on 2 of MgGeAs₂(100), with [001] along [010], in 131.6 Å² and 188 atoms; the film is strained by +1.8% and −1.6% in the plane and +0.4% along its normal", "values": {"electron_barrier_eV": 1.05, "hole_barrier_eV": 0.46, "work_of_separation_J_per_m2": 0.62, "shortest_distance_across_A": 2.33, "interface_dipole_eV": -0.17}, "standard_errors": {"electron_barrier_eV": 0.08, "hole_barrier_eV": 0.08, "interface_dipole_eV": 0.08}, "definitions": {"electron_barrier_eV": "The substrate's conduction edge less the Fermi level.", "hole_barrier_eV": "The Fermi level less the substrate's valence edge.", "work_of_separation_J_per_m2": "The energy to part the interface into two relaxed slabs, with the film still strained.", "shortest_distance_across_A": "The shortest distance between an atom of the substrate and one of the film.", "interface_dipole_eV": "How far joining raises the film's levels against the substrate's, from where a common vacuum level puts them.", "standard_errors": "Rough allowances for tied endings, a field in a slab, charge in r²SCAN's bands or a semimetal's gap on the k-mesh. They aren't statistical, and leave out the method's own error."}, "search": ["the learned potential PET-MAD, with D3's dispersion, relaxed 32 placings of 2 pairs of endings, and has a work of separation of 0.66 J/m² for this one", "MgGeAs₂ ends, before relaxing and in one cell of its face, in As₂, Mg₂Ge₂ at 1.5 Å, As₄ at 3.0 Å (the cut goes through a plane of As₄, and leaves it partly filled, with As₂)", "Cu₂SnTe₃ ends, before relaxing and in one cell of its face, in CuTe, SnTe at 2.3 Å"], "other_endings": ["in the same DFT with MgGeAs₂ ending in MgGe, As₄ at 1.5 Å, Mg₂Ge₂ at 3.0 Å (the cut goes through a plane of Mg₂Ge₂, and leaves it partly filled, with MgGe), which ranks 0.03 J/m² behind: electron barrier 1.15 eV, hole barrier 0.36 eV, dipole +0.16 eV and work of separation 0.68 J/m², with a bare ionisation energy of 4.82 eV for MgGeAs₂ and Cu–As nearest across (its joined cell's furthest atom, of Te, moved 2.62 Å; less sure, for a rearranged joined cell, a rearranged bare slab and the start of a reaction or of mixing)"], "bonding": "shortest distance across 2.33 Å (Cu–As, the film's atom first); contacts within 1.17 times their covalent radii and 0.7 Å of both atoms' shortest: Cu–As 2.3 per nm² at 2.33–2.36 Å, Te–As 3.0 per nm² at 2.63–2.72 Å, Te–Mg 3.0 per nm² at 2.78–2.88 Å", "structure": {"cell_A": [[5.944, 0.0, 0.0], [0.0, 22.141, 0.0], [0.0, 0.0, 50.4]], "symbols": "As As Mg Mg Ge Ge As As As As Mg Mg Ge Ge As As As As Mg Mg Ge Ge As As As As Mg Mg Ge Ge As As As As Mg Mg Ge Ge As As As As Mg Mg Ge Ge As As As As Mg Mg Ge Ge As As As As Mg Mg Ge Ge As As As As Mg Mg Ge Ge As As As As Mg Mg Ge Ge As As As As Mg Mg Ge Ge As As As As Mg Mg Ge Ge As As As As Mg Mg Ge Ge As As As As Mg Mg Ge Ge As As As As Mg Mg Ge Ge As As As As Mg Mg Ge Ge As As Te Cu Sn Te Cu Te Te Cu Sn Te Cu Te Te Cu Sn Te Cu Te Te Cu Sn Te Cu Te Te Cu Sn Te Cu Te Te Cu Sn Te Cu Te Te Cu Sn Te Cu Te Te Cu Sn Te Cu Te Te Cu Sn Te Cu Te Te Cu Sn Te Cu Te", "substrate_atoms": 128, "positions_from_the_learned_potential_A": [[1.13, 0.45, 6.83], [5.21, 9.9, 7.05], [2.4, 6.35, 8.81], [0.39, 2.21, 8.6], [3.02, 21.88, 8.42], [0.49, 8.21, 8.42], [1.68, 9.61, 10.04], [4.73, 6.98, 9.75], [4.2, 1.45, 9.75], [1.48, 4.18, 9.96], [5.89, 0.04, 11.33], [3.15, 8.17, 11.48], [5.89, 5.54, 11.33], [2.98, 2.79, 11.35], [4.46, 4.15, 12.7], [1.63, 1.38, 12.85], [1.34, 6.92, 12.85], [4.46, 9.69, 13.0], [2.97, 5.54, 14.34], [5.94, 2.77, 14.34], [2.97, 0.0, 14.34], [5.94, 8.3, 14.34], [1.49, 9.69, 15.68], [4.61, 6.92, 15.82], [4.31, 1.38, 15.82], [1.49, 4.15, 15.97], [5.94, 0.0, 17.31], [2.97, 8.3, 17.31], [5.94, 5.54, 17.31], [2.97, 2.77, 17.31], [4.46, 4.15, 18.65], [1.63, 1.38, 18.8], [1.34, 6.92, 18.8], [4.46, 9.69, 18.94], [2.97, 5.54, 20.28], [5.94, 2.77, 20.28], [2.97, 0.0, 20.28], [5.94, 8.3, 20.28], [1.49, 9.69, 21.62], [4.61, 6.92, 21.77], [4.31, 1.38, 21.77], [1.49, 4.15, 21.91], [5.94, 0.0, 23.25], [2.97, 8.3, 23.25], [5.94, 5.54, 23.25], [2.97, 2.77, 23.25], [4.46, 4.15, 24.59], [1.63, 1.38, 24.74], [1.34, 6.92, 24.74], [4.46, 9.69, 24.89], [3.11, 5.68, 26.21], [5.92, 2.74, 26.26], [2.98, 22.14, 26.26], [0.05, 8.36, 26.26], [1.51, 9.8, 27.62], [4.7, 7.02, 27.83], [4.24, 1.39, 27.83], [1.64, 4.16, 27.66], [5.59, 21.73, 29.06], [3.16, 8.59, 29.3], [0.31, 5.57, 29.07], [2.7, 2.69, 29.34], [4.75, 3.97, 30.27], [1.46, 7.06, 30.7], [1.13, 11.52, 6.83], [5.21, 20.97, 7.05], [2.4, 17.42, 8.81], [0.39, 13.28, 8.6], [3.02, 10.81, 8.42], [0.49, 19.28, 8.42], [1.68, 20.68, 10.04], [4.73, 18.05, 9.75], [4.2, 12.52, 9.75], [1.48, 15.25, 9.96], [5.89, 11.11, 11.33], [3.15, 19.24, 11.48], [5.89, 16.61, 11.33], [2.98, 13.86, 11.35], [4.46, 15.22, 12.7], [1.63, 12.45, 12.85], [1.34, 17.99, 12.85], [4.46, 20.76, 13.0], [2.97, 16.61, 14.34], [5.94, 13.84, 14.34], [2.97, 11.07, 14.34], [5.94, 19.37, 14.34], [1.49, 20.76, 15.68], [4.61, 17.99, 15.82], [4.31, 12.45, 15.82], [1.49, 15.22, 15.97], [5.94, 11.07, 17.31], [2.97, 19.37, 17.31], [5.94, 16.61, 17.31], [2.97, 13.84, 17.31], [4.46, 15.22, 18.65], [1.63, 12.45, 18.8], [1.34, 17.99, 18.8], [4.46, 20.76, 18.94], [2.97, 16.61, 20.28], [5.94, 13.84, 20.28], [2.97, 11.07, 20.28], [5.94, 19.37, 20.28], [1.49, 20.76, 21.62], [4.61, 17.99, 21.77], [4.31, 12.45, 21.77], [1.49, 15.22, 21.91], [5.94, 11.07, 23.25], [2.97, 19.37, 23.25], [5.94, 16.61, 23.25], [2.97, 13.84, 23.25], [4.46, 15.22, 24.59], [1.63, 12.45, 24.74], [1.34, 17.99, 24.74], [4.46, 20.76, 24.89], [2.85, 16.49, 26.15], [5.82, 13.74, 26.17], [3.02, 11.09, 26.23], [5.92, 19.35, 26.22], [1.53, 20.68, 27.64], [4.45, 17.94, 27.55], [4.18, 12.53, 27.78], [1.3, 15.16, 27.74], [0.18, 11.47, 29.23], [2.73, 18.91, 29.25], [5.58, 16.38, 29.0], [2.34, 13.44, 29.17], [3.49, 15.41, 30.17], [0.78, 17.75, 30.7], [0.54, 16.68, 43.57], [1.55, 14.46, 42.88], [5.17, 16.68, 41.16], [3.36, 18.9, 41.12], [2.03, 18.89, 38.91], [0.73, 16.68, 38.8], [3.67, 18.91, 36.96], [4.91, 16.67, 36.94], [2.28, 14.48, 34.47], [0.65, 16.87, 34.95], [0.22, 16.43, 32.54], [4.62, 14.43, 32.31], [0.54, 21.11, 43.57], [1.55, 18.89, 42.88], [5.17, 21.11, 41.16], [3.36, 1.18, 41.12], [2.03, 1.18, 38.91], [0.73, 21.11, 38.8], [3.7, 1.2, 36.98], [4.95, 21.1, 36.93], [2.63, 18.93, 34.31], [0.52, 20.98, 34.84], [4.95, 21.33, 32.89], [4.88, 19.75, 30.92], [0.54, 3.39, 43.57], [1.55, 1.18, 42.88], [5.17, 3.39, 41.16], [3.36, 5.61, 41.12], [2.03, 5.61, 38.91], [0.73, 3.39, 38.8], [3.65, 5.6, 36.96], [4.98, 3.43, 36.86], [2.11, 1.16, 34.71], [0.33, 3.41, 34.61], [5.07, 2.98, 32.41], [3.39, 1.05, 32.27], [0.54, 7.82, 43.57], [1.55, 5.61, 42.88], [5.17, 7.82, 41.16], [3.36, 10.04, 41.12], [2.03, 10.03, 38.91], [0.73, 7.82, 38.8], [3.59, 10.03, 36.88], [4.92, 7.84, 36.91], [2.17, 5.69, 34.54], [0.3, 7.87, 34.67], [5.6, 7.61, 32.16], [3.62, 5.84, 31.82], [0.54, 12.25, 43.57], [1.55, 10.03, 42.88], [5.17, 12.25, 41.16], [3.36, 14.47, 41.12], [2.03, 14.46, 38.91], [0.73, 12.25, 38.8], [3.69, 14.42, 36.92], [4.97, 12.19, 36.87], [2.42, 9.95, 34.24], [0.49, 12.12, 34.72], [5.17, 11.96, 32.52], [4.85, 9.9, 31.13]], "relaxed_positions_A": [[1.13, 0.45, 6.83], [5.21, 9.9, 7.05], [2.4, 6.35, 8.81], [0.39, 2.21, 8.6], [3.02, 21.88, 8.42], [0.49, 8.21, 8.42], [1.68, 9.61, 10.04], [4.73, 6.98, 9.75], [4.2, 1.45, 9.75], [1.48, 4.18, 9.96], [5.89, 0.04, 11.33], [3.15, 8.17, 11.48], [5.89, 5.54, 11.33], [2.98, 2.79, 11.35], [4.46, 4.15, 12.7], [1.63, 1.38, 12.85], [1.34, 6.92, 12.85], [4.46, 9.69, 13.0], [2.97, 5.54, 14.34], [5.94, 2.77, 14.34], [2.97, 0.0, 14.34], [5.94, 8.3, 14.34], [1.49, 9.69, 15.68], [4.61, 6.92, 15.82], [4.31, 1.38, 15.82], [1.49, 4.15, 15.97], [5.94, 0.0, 17.31], [2.97, 8.3, 17.31], [5.94, 5.54, 17.31], [2.97, 2.77, 17.31], [4.46, 4.15, 18.65], [1.63, 1.38, 18.8], [1.34, 6.92, 18.8], [4.46, 9.69, 18.94], [2.97, 5.54, 20.28], [5.94, 2.77, 20.28], [2.97, 0.0, 20.28], [5.94, 8.3, 20.28], [1.49, 9.69, 21.62], [4.61, 6.92, 21.77], [4.31, 1.38, 21.77], [1.49, 4.15, 21.91], [5.94, 0.0, 23.25], [2.97, 8.3, 23.25], [5.94, 5.54, 23.25], [2.97, 2.77, 23.25], [4.46, 4.15, 24.59], [1.63, 1.38, 24.74], [1.34, 6.92, 24.74], [4.46, 9.69, 24.89], [3.07, 5.65, 26.23], [5.91, 2.73, 26.26], [2.98, 22.14, 26.26], [0.03, 8.35, 26.25], [1.51, 9.79, 27.59], [4.68, 7.03, 27.83], [4.22, 1.42, 27.83], [1.59, 4.15, 27.71], [5.54, 21.69, 28.99], [3.16, 8.62, 29.28], [0.26, 5.58, 29.1], [2.63, 2.67, 29.39], [4.67, 4.03, 30.36], [1.4, 7.13, 30.66], [1.13, 11.52, 6.83], [5.21, 20.97, 7.05], [2.4, 17.42, 8.81], [0.39, 13.28, 8.6], [3.02, 10.81, 8.42], [0.49, 19.28, 8.42], [1.68, 20.68, 10.04], [4.73, 18.05, 9.75], [4.2, 12.52, 9.75], [1.48, 15.25, 9.96], [5.89, 11.11, 11.33], [3.15, 19.24, 11.48], [5.89, 16.61, 11.33], [2.98, 13.86, 11.35], [4.46, 15.22, 12.7], [1.63, 12.45, 12.85], [1.34, 17.99, 12.85], [4.46, 20.76, 13.0], [2.97, 16.61, 14.34], [5.94, 13.84, 14.34], [2.97, 11.07, 14.34], [5.94, 19.37, 14.34], [1.49, 20.76, 15.68], [4.61, 17.99, 15.82], [4.31, 12.45, 15.82], [1.49, 15.22, 15.97], [5.94, 11.07, 17.31], [2.97, 19.37, 17.31], [5.94, 16.61, 17.31], [2.97, 13.84, 17.31], [4.46, 15.22, 18.65], [1.63, 12.45, 18.8], [1.34, 17.99, 18.8], [4.46, 20.76, 18.94], [2.97, 16.61, 20.28], [5.94, 13.84, 20.28], [2.97, 11.07, 20.28], [5.94, 19.37, 20.28], [1.49, 20.76, 21.62], [4.61, 17.99, 21.77], [4.31, 12.45, 21.77], [1.49, 15.22, 21.91], [5.94, 11.07, 23.25], [2.97, 19.37, 23.25], [5.94, 16.61, 23.25], [2.97, 13.84, 23.25], [4.46, 15.22, 24.59], [1.63, 12.45, 24.74], [1.34, 17.99, 24.74], [4.46, 20.76, 24.89], [2.83, 16.46, 26.16], [5.81, 13.73, 26.15], [3.01, 11.09, 26.22], [5.91, 19.34, 26.23], [1.52, 20.67, 27.63], [4.41, 17.93, 27.54], [4.16, 12.54, 27.76], [1.27, 15.14, 27.74], [0.18, 11.45, 29.16], [2.72, 18.92, 29.26], [5.56, 16.38, 28.99], [2.33, 13.43, 29.18], [3.46, 15.42, 30.16], [0.78, 17.72, 30.69], [0.64, 16.65, 43.54], [1.65, 14.44, 42.85], [5.27, 16.65, 41.13], [3.46, 18.87, 41.09], [2.12, 18.86, 38.89], [0.83, 16.65, 38.78], [3.76, 18.88, 36.94], [5.0, 16.66, 36.93], [2.32, 14.47, 34.46], [0.75, 16.87, 34.94], [0.19, 16.46, 32.56], [4.59, 14.45, 32.33], [0.64, 21.08, 43.54], [1.65, 18.86, 42.85], [5.27, 21.08, 41.13], [3.46, 1.16, 41.09], [2.12, 1.15, 38.89], [0.83, 21.08, 38.78], [3.79, 1.18, 36.97], [5.02, 21.08, 36.95], [2.72, 18.94, 34.28], [0.57, 20.92, 34.87], [4.97, 21.19, 32.96], [4.93, 19.73, 30.92], [0.64, 3.37, 43.54], [1.65, 1.15, 42.85], [5.27, 3.37, 41.13], [3.46, 5.58, 41.09], [2.12, 5.58, 38.89], [0.83, 3.37, 38.78], [3.75, 5.59, 36.92], [5.05, 3.4, 36.86], [2.16, 1.1, 34.72], [0.36, 3.34, 34.58], [5.08, 2.94, 32.41], [3.49, 0.95, 32.31], [0.64, 7.8, 43.54], [1.65, 5.58, 42.85], [5.27, 7.8, 41.13], [3.46, 10.01, 41.09], [2.12, 10.01, 38.89], [0.83, 7.79, 38.78], [3.69, 10.0, 36.84], [5.03, 7.82, 36.88], [2.19, 5.6, 34.55], [0.4, 7.84, 34.62], [5.63, 7.73, 32.15], [3.58, 5.97, 31.81], [0.64, 12.22, 43.54], [1.65, 10.01, 42.85], [5.27, 12.22, 41.13], [3.46, 14.44, 41.09], [2.12, 14.44, 38.89], [0.83, 12.22, 38.78], [3.78, 14.41, 36.89], [5.04, 12.18, 36.89], [2.51, 9.96, 34.2], [0.54, 12.1, 34.73], [5.12, 11.99, 32.59], [4.84, 9.97, 31.13]], "largest_force_eV_per_A": 0.028}, "notes_on_the_results": {"known_limit": "Against measurements of liquid metals on crystals with a gap, this method's works of separation did worse than predicting no change. They are those of ideal, clean faces, and can be many times the measured ones, above all on diamond, SiC and nitrides. Our DFT code often warns that a k-mesh, which is shifted off Γ, lacks the crystal's symmetry. For 107 bulk crystals with that warning, the HSE06 gaps were within 0.1 eV of VASP's. Its effect on the slabs is untested. ", "warnings": ["MgGeAs₂'s bare levels, and so the dipole, are those of its partly filled plane, and may be far from a real surface's. So may the line-up, where the crystals hardly bond.", "Cu₂SnTe₃ has few states at its Fermi level, which its faces, strain or doping can therefore move, and it's calculated without spin–orbit coupling. On this k-mesh its slab shows a gap of 0.16 eV, within which that level is unsure, and the standard errors allow half of it.", "The joined cell has rearranged, moving an atom of Te in Cu₂SnTe₃ by 2.0 Å, and another search could end elsewhere.", "The crystals have begun to react or mix, and the values include that. These atoms have lost at least half of their shortest bonds to their own crystal, and are bonded to the other: 1 Te of Cu₂SnTe₃ (from Sn to As)."]}, "run_times": ["structure search with the learned potential PET-MAD and D3 (188 atoms): 515 s on 16 vCPUs (AMD EPYC).", "r²SCAN+rVV10 potentials and edges of a bulk crystal in our DFT code (8 atoms): 6 s on 16 vCPUs (AMD EPYC).", "HSE06 band edges of a bulk crystal in our DFT code (8 atoms): 21 s on 16 vCPUs (AMD EPYC).", "r²SCAN+rVV10 relaxation of a slab in our DFT code, 5 runs (60 to 188 atoms): 138 to 2,946 s each on 16 vCPUs (AMD EPYC, Intel Xeon).", "r²SCAN+rVV10 single point of a slab in our DFT code, 2 runs (188 atoms): 990 to 1,101 s each on 60 vCPUs (Intel Xeon).", "r²SCAN+rVV10 single point of a slab in our DFT code, 3 runs (60 to 128 atoms): 116 to 355 s each on 16 vCPUs (AMD EPYC)."]}